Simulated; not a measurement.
{"formula": "FrAu", "space_group": "Cmcm", "property": "plasma frequency and Fermi velocity", "method": {"name": "r²SCAN", "program": "The DFT code and BoltzTraP2 26.3.1", "known_error": "In our tests on 28 metals, its plasma frequencies missed the measured ones by 13% in the median and were mostly too high, most of all in the magnets Fe and FeSn, at 1.7 and 2.6 times the measured."}, "notes": ["The remaining notes are on the crystal's structure and ground state.", "Nearly all the compounds of Fr from which the hull is built are copies of like elements' compounds, so a missing competing phase is likelier than usual."], "caution": "Some of these results are doubtful; see the notes after them.", "structure": {"cell": {"a": 5.141, "b": 12.873, "c": 5.018}, "sites": [["Fr", "4c", 0, 0.1432, 0.25], ["Au", "4c", 0, 0.4422, 0.25]], "relaxed_in": "r²SCAN", "starting_structure": "a guess, made by putting other elements into another crystal's structure, with its cell estimated from like compounds, by learned potentials and a fit to DFT's volumes"}, "values": {"plasma_frequency_eV": null, "rms_fermi_velocity_1e5_m_per_s": null, "resistivity_times_mean_free_path_1e-16_ohm_m2": null}, "ground_state": {"method": "r²SCAN", "program": "dft", "energy_above_hull_meV_per_atom": 0, "magnetic_order": "none"}, "notes_on_the_results": {"notes": ["BoltzTraP2 interpolated the bands from 3627 irreducible k-points. The sums over the Fermi surface are at 300 K, without spin–orbit coupling. The plasma frequency is Drude's, unscreened. All electrons are taken to have one mean free path λ, which isn't calculated. Correlations that make electrons heavier are left out. The figures below failed a check, so they are only a guide, and aren't given as values.", "The plasma frequency is 0.28 eV along b, 0.18 along c and 0.17 along a, with a root mean square of 0.22. The root-mean-square velocity is 2.85 × 10⁵ m/s. On their own k-mesh, these sums have 0.009 states per eV and atom at the Fermi level.", "The resistivity times λ is 2000 × 10⁻¹⁶ Ω m² along b, 4300 along c and 4700 along a, with a harmonic mean of 3100. A product of over 999 isn't given as a value, since it is only rough, and the k-mesh's noise can make it far too low.", "With under 0.02 states per eV and atom at the Fermi level the sums are unsure, since the k-meshes may miss or misjudge such small pockets of carriers. The valence and conduction bands overlap by next to nothing, if at all, so the number of carriers depends strongly on the temperature.", "A plasma frequency under 0.2 eV may be mostly the k-mesh's noise.", "The remaining notes are on the crystal's structure and ground state.", "An estimate puts this formula's other structure higher. It rests on a stored DFT result in the DFT code's r²SCAN.", "The ground state's bands, in r²SCAN, touch or overlap only slightly, and that functional can close a real gap."]}, "run_times": {"this_property": ["r²SCAN single point with band energies, 2 runs (4 atoms, 256 k-points): 29 s (bands at 92 k-points) and 52 s (bands at 216 k-points) on 4 vCPUs (Intel Xeon).", "r²SCAN single point with band energies, 8 runs (4 atoms, 256 k-points): from 13 s (bands at 320 k-points) to 66 s (bands at 1,813 k-points) on 16 vCPUs (Intel Xeon), summing to 3.7 min.", "BoltzTraP2, band interpolation and Boltzmann transport, 4 runs (4 atoms, 2 bands): from 2 s (92 irreducible k-points) to 12 s (1,428 irreducible k-points) on 4 vCPUs (Intel Xeon), summing to 19 s.", "BoltzTraP2, band interpolation and Boltzmann transport (4 atoms, 2 bands, 3,627 irreducible k-points): 48 s on 32 vCPUs (AMD EPYC).", "Together these used 91 vCPU-minutes."]}}